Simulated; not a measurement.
{"reaction": "Mo(MeCp)(CO)(NO) + Si(NH2)4 → MoH(NHSi(NH2)3)(MeCp)(CO)(NO)", "site": "Si(NH2)4 stands for an amino group. The surface is silicon nitride.", "fragment": "Mo(MeCp)(CO)(NO) is a fragment of the precursor Mo(MeCp)(CO)2(NO), and the cost of making it is left out.", "what": "Oxidative addition. It breaks H–N, and makes Mo–H and Mo–N.", "abbreviations": {"MeCp": "methylcyclopentadienyl, C6H7"}, "about": "In area-selective deposition, unwanted growth often starts at a few sites or flaws of the surface that should stay bare. This is one first reaction at such a site, of a precursor, a fragment of one, an inhibitor, a co-reactant or a by-product. The second reactant is a small molecule that stands for one site of a surface, and its other groups only cap the bonds that would go on into the solid. It's free in the gas, so it lacks the solid's stiffness, crowding and neighbouring sites, and a cap that bends round and binds can set a value or a trend. Each molecule is taken as a monomer, though some dimerise, as many of Al's do. The entropies and rates are those of two free molecules, so they don't give a chance of sticking to a surface. The reaction was listed by rule, so the same pair may react faster in another way, and its molecules may never have been made. A complex may be held by a cap, and needn't be the lowest. Formulas show which atoms were joined at the start, and no multiple bonds.", "method": {"program": "PySCF 2.15.1, in Gaussian basis sets with density fitting. Elements beyond Kr have scalar-relativistic core potentials, and lighter ones no relativity.", "search": "The learned potential OrbMol-v2 searched each molecule's shapes, conformers and spins. It sought the path from random guesses with the bonds half made, and by drawing the free molecules together, and followed each saddle down on both sides. Isomers of one complex are taken to interconvert freely.", "structures": "The lowest few forms of each molecule and the lowest path's saddles were relaxed in ωB97X-D3(BJ), in def2-TZVP with def2-SVP on C and H. So were that path's intermediates, and the reactants' complex and the deepest one where the potential binds them by over 34 kJ/mol, in one whole spin. That functional also gave the harmonic vibrations (by finite differences), the dipoles, the Mayer bond orders and the Hirshfeld charges, whose free atoms are spherical, spin-restricted Hartree–Fock ones.", "energies": "Single points on those structures in def2-TZVPD, with no counterpoise correction. ωB97M-V is the main method, and each molecule has the spin that is lowest in it. Open shells are unrestricted, and so is a singlet saddle, pair's complex or molecule with a partly filled d shell, where ωB97X-D3(BJ) finds that lower. Those states were tested for stability only in that functional, from which the others start. The d⁰ molecules of Cr, Ru and Os were tested too, unless a doubt says otherwise, but are taken as open shells only where all four functionals prefer that by 8 kJ/mol or more, since exact exchange favours it. Other singlet molecules are restricted and untested. r²SCAN has no exact exchange, and usually puts barriers too low. Spin–orbit coupling is left out, but for the levels of free O, OH and halogen atoms, which are from separate first-order PBE0 runs in our DFT code.", "thermal_terms": "Ideal gases at 1 bar, of rigid rotors with unscaled harmonic vibrations, each in one conformer. The entropy of modes under about 100 cm⁻¹ is damped by Grimme's formula. All the methods share these terms.", "rates": "Transition-state theory from the free reactants over each saddle, with Eckart's tunnelling. That is in series with their meeting, as hard spheres 5 Å across, and with the products' parting, by detailed balance with such a meeting (or for a single product, with its falling apart at kT/h). They're forward rates, in the limit of high pressure, with any complex in a steady state. An error of 10 kJ/mol changes one eightfold at 300 °C. The shared entropies' error can be tenfold too, and isn't in the spread."}, "known_errors": ["Against measurements on small molecules, ωB97M-V missed three of our five marks. Its reaction enthalpies are off by 7 kJ/mol on average (8%) in 27 cases with no transition metal, which passed, and by 20 (24%) in 14 with one, which missed. Its 16 rates of abstraction are off threefold on average, which passed. Its 12 other rates are off twentyfold, and their changes between like cases by 106%, which missed. The worst are its only two of transition metals: Ti(NMe2)4 with NH3 is ten million times too slow, for no known reason, and Fe(CO)4 with H2, which changes spin, 20,000 times too fast. Its 20 activation energies are off by 7 kJ/mol (42%), which missed. In that order CCSD(T), which lacks that Ti case, is off by 6%, 16%, elevenfold, eightfold and 21%. Four more cases have no calculated rate. Nearly all the rates are of silanes and germanes, and none is of Mo, W, Ru, Rh or Ir, nor of an exchange between centres, a silylation, an addition to an oxo or a transfer of O.", "In 47 random cases with a rate, most of them small, a separate search from other random starts gave one over ten times higher in 1 (2%), by 300,000 times, and over ten times lower in 2.", "DFT refines only the potential's lowest saddle for a stage, unless that fails. ", "No site's model was checked against a measurement on a surface. So a small difference between two sites may be chance."], "molecules": {"Mo(MeCp)(CO)(NO)": {"spin": "singlet", "other_spins_over_it_kJ_mol": {"triplet": {"ωB97M-V": 20.3, "PW6B95-D3(BJ)": 29.6, "PBE0-D3(BJ)": 20.4, "r²SCAN-D4": 22.7}}, "charges_e": ["Mo +0.43"], "dipole_D": 4.03, "symmetry_number": 1}, "Si(NH2)4": {"spin": "singlet", "reacting_bonds": ["H–N 1.01 Å, order 0.95"], "dipole_D": 0.01, "symmetry_number": 4}, "MoH(NHSi(NH2)3)(MeCp)(CO)(NO)": {"spin": "singlet", "reacting_bonds": ["Mo–H 1.69 Å, order 0.77", "Mo–N 2.09 Å, order 0.81"], "charges_e": ["Mo +0.49"], "dipole_D": 3.61, "symmetry_number": 1}}, "the_parted_bond_in_the_product": "H–N 3.53 Å, order 0.00", "reaction_enthalpy_at_298_K_kJ_mol": {"ωB97M-V": -68.3, "PW6B95-D3(BJ)": -62.6, "PBE0-D3(BJ)": -67.1, "r²SCAN-D4": -78.2, "range": "15.6 kJ/mol, 23% of their mean size", "signs": "agree"}, "of_which_zero_point_kJ_mol": -3.9, "reaction_entropy_at_298_K_J_mol_K": -178.5, "ωB97M-V_reaction_free_energy_at_1_bar_kJ_mol": {"100 °C": -0.6, "200 °C": 18.8, "300 °C": 38.2, "400 °C": 57.5}, "paths": [{"whole_spin": "singlet", "tries": 360, "path": "The lowest found. A lower one may exist.", "stages": [{"saddle_between": "the reactants' complex and the product, by descents on the potential, whose saddle is like this one", "imaginary_mode_cm-1": "1154i", "enthalpy_over_the_free_reactants_at_298_K_kJ_mol": {"ωB97M-V": -1.4, "PW6B95-D3(BJ)": -5.2, "PBE0-D3(BJ)": -18.6, "r²SCAN-D4": -28.4, "range": "27.0 kJ/mol, 201% of their mean size", "signs": "too near zero to tell"}, "of_which_zero_point_kJ_mol": -10.1, "entropy_at_298_K_J_mol_K": -171.4, "parting": ["H–N 1.58 Å, order 0.18"], "forming": ["Mo–H 1.72 Å, order 0.54", "Mo–N 2.14 Å, order 0.60"], "other_bonds_between_the_two": ["C–H 1.70 Å, order 0.23"], "charge_on_the_first_reactants_atoms_e": 0.14, "structure_Å": "Mo 0.00 0.00 0.00; C -0.96 -1.35 3.10; H -0.42 -2.28 3.33; H -1.33 -0.92 4.04; H -1.82 -1.61 2.47; C -0.04 -0.38 2.41; C 1.26 -0.66 1.92; H 1.76 -1.62 1.97; C 1.80 0.55 1.37; H 2.80 0.66 0.93; C 0.84 1.57 1.52; H 0.95 2.61 1.22; C -0.32 1.00 2.14; H -1.23 1.54 2.41; C -0.28 1.41 -1.30; O -0.45 2.26 -2.07; N 0.85 -0.98 -1.20; O 1.55 -1.61 -1.89; N -3.35 -3.27 0.39; H -3.52 -4.27 0.37; H -4.21 -2.77 0.21; Si -1.89 -2.70 -0.35; N -0.68 -3.71 0.33; H -0.70 -3.97 1.30; H 0.24 -3.75 -0.07; N -1.63 -2.86 -2.03; H -1.35 -3.72 -2.47; H -1.92 -2.15 -2.69; N -1.89 -1.01 -0.04; H -1.44 0.22 -0.91; H -2.59 -0.63 0.57"}], "lowest_complexes_found": [{"what": "the reactants' complex", "enthalpy_over_the_free_reactants_at_298_K_kJ_mol": {"ωB97M-V": -156.8, "PW6B95-D3(BJ)": -152.2, "PBE0-D3(BJ)": -157.9, "r²SCAN-D4": -155.3, "range": "5.7 kJ/mol, 4% of their mean size", "signs": "agree"}, "entropy_at_298_K_J_mol_K": -184.5, "parting": ["H–N 1.02 Å, order 0.91"], "forming": ["Mo–H 2.74 Å, order 0.03", "Mo–N 2.26 Å, order 0.44"], "charge_on_the_first_reactants_atoms_e": -0.17}]}], "rates": {"°C": [100, 200, 300, 400], "log10_rate_constant_cm3_per_molecule_and_s": {"ωB97M-V": [-15.3, -15.3, -15.2, -15.2], "PW6B95-D3(BJ)": [-14.8, -14.9, -14.9, -14.9], "PBE0-D3(BJ)": [-12.9, -13.4, -13.7, -13.9], "r²SCAN-D4": [-11.5, -12.3, -12.8, -13.1], "range": [3.8, 3.0, 2.4, 2.1]}, "ωB97M-V_log10_chance_per_collision": [-5.7, -5.8, -5.8, -5.8], "ωB97M-V_limited_at_300_°C_by": "a saddle", "ωB97M-V_tunnelling_factor_at_the_highest_saddle": [1.0, 1.0, 1.0, 1.0]}, "doubts": ["Some of these results are doubtful; see the notes after them."], "notes_on_the_results": {"doubts": ["At 100 °C and 1 bar a complex's free energy in ωB97M-V is 86 kJ/mol under both the free reactants' and the products'. So once collisions have cooled it the pair can be held there, and the products may come far more slowly than this rate, which counts only free reactants.", "The product's values are for its lowest isomer, whose new ligands are 138° apart. The path may end in a higher isomer that has them side by side, and no way between the two was sought."]}, "run_times": ["search over shapes, conformers and spins, with the learned potential OrbMol-v2, 2 runs (13 to 18 atoms): 44 to 96 s each on 4 vCPUs (AMD EPYC, Intel Xeon).", "ωB97X-D3(BJ) relaxations and vibrations, and single points in four functionals, in PySCF (18 atoms): 7,595 s on 16 vCPUs (AMD EPYC).", "ωB97X-D3(BJ) relaxations and vibrations, and single points in four functionals, in PySCF (13 atoms): 249 s on 8 vCPUs (AMD EPYC).", "search over shapes, conformers and spins, with the learned potential OrbMol-v2 (31 atoms): 431 s on 16 vCPUs (AMD EPYC).", "ωB97X-D3(BJ) relaxations and vibrations, and single points in four functionals, in PySCF (31 atoms): 14,600 s on 32 vCPUs (AMD EPYC).", "search for a reaction's path, with the learned potential OrbMol-v2, 3 runs (31 atoms): 838 to 1,834 s each on 16 vCPUs (AMD EPYC, Intel Xeon).", "ωB97X-D3(BJ) saddle search and vibrations, and single points in four functionals, in PySCF (31 atoms): 5,212 s on 32 vCPUs (AMD EPYC).", "ωB97X-D3(BJ) relaxation of a complex, its vibrations, and single points in four functionals, in PySCF (31 atoms): 5,664 s on 32 vCPUs (Intel Xeon)."]}